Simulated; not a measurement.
{"formula": "NaBa3TaS6", "space_group": "R-3c", "property": "phonon spectrum", "method": {"name": "harmonic phonons by finite displacements in r²SCAN+rVV10", "program": "The DFT code for the forces and phonopy 4.13 for the interpolation, with our own scripts for the force constants and sums", "known_error": "In our tests of r²SCAN on insulators without moments, the highest optical frequency at Γ, without any longitudinal shift, was typically 1.3% from the measured one (91 crystals) and the entropy at 298 K 1.2% (62), with nine in ten within about 6 and 4%, but one soft polar mode was 30% too low."}, "notes": ["The force constants are from frozen waves at 4 distinct wavevectors, on a superlattice that is at least 16 Å across.", "The LO–TO splitting is from Born charges and ε∞ found by perturbation theory with r²SCAN.", "The sums over the modes are given whether or not the crystal survives to each temperature, and leave out anharmonicity and thermal expansion.", "An instability between the calculated wavevectors could be missed, as could a weak one to a uniform strain.", "The Debye temperature is that of a Debye spectrum with the same mean frequency, and can lie far from the usual one, which rests on the sound waves.", "The dispersion's lines are in the reciprocal axes of the conventional cell, and run from Γ up to the wave that doubles the primitive cell. A point with * is interpolated, which is least sure for the lowest branches, and can make a real mode imaginary. At ζ = 0 the longitudinal modes have their shift for that direction.", "Wavevectors q are in the reciprocal axes of the conventional cell.", "The values leave out spin–orbit coupling.", "The remaining notes are on the crystal's structure and ground state.", "The gap in r²SCAN+rVV10 is typically 20 to 30% too narrow, by our tests.", "With spin–orbit coupling a gap in r²SCAN+rVV10 is usually too narrow, so it needn't be nearer the real one than the gap without."], "structure": {"cell": {"a": 11.891, "c": 14.07}, "sites": [["Na", "6a", 0, 0, 0.25], ["Ba", "18e", 0.3702, 0, 0.25], ["Ta", "6b", 0, 0, 0], ["S", "36f", 0.0242, 0.1789, 0.397]], "relaxed_in": "r²SCAN+rVV10", "starting_structure": "a guess, made by putting other elements into another crystal's structure, and relaxing or resizing it with learned potentials"}, "values": {"has_imaginary_modes": false, "highest_frequency_cm-1": 374, "optical_frequencies_at_gamma_cm-1": [62, 63, 66, 66, 68, 68, 72, 73, 73, 76, 87, 87, 96, 96, 103, 103, 106, 112, 114, 115, 115, 129, 129, 130, 130, 134, 147, 150, 150, 150, 167, 167, 171, 171, 171, 179, 179, 179, 186, 186, 191, 201, 203, 203, 217, 229, 229, 236, 236, 249, 250, 258, 258, 271, 280, 280, 283, 283, 290, 295, 295, 370, 374], "frequencies_at_zone_boundary_cm-1": {"q = (0, 1/2, 1)": [40, 50, 51, 53, 54, 64, 67, 69, 70, 70, 75, 77, 81, 83, 90, 92, 94, 98, 101, 107, 109, 118, 122, 123, 123, 127, 128, 128, 133, 140, 146, 147, 160, 167, 167, 168, 173, 173, 175, 183, 186, 190, 191, 195, 196, 203, 225, 229, 231, 231, 239, 240, 250, 251, 257, 260, 267, 272, 282, 292, 295, 297, 308, 322, 372, 372], "q = (1/2, 0, 1/2)": [43, 43, 48, 48, 62, 62, 65, 65, 71, 71, 78, 78, 83, 83, 85, 85, 90, 90, 105, 105, 117, 117, 121, 121, 125, 125, 131, 131, 139, 139, 155, 155, 159, 159, 165, 165, 179, 179, 182, 182, 188, 188, 191, 191, 198, 198, 224, 224, 233, 233, 240, 240, 249, 249, 260, 260, 272, 272, 283, 283, 292, 292, 315, 315, 372, 372], "q = (0, 0, 3/2)": [58, 58, 58, 58, 59, 59, 68, 68, 68, 68, 77, 77, 83, 83, 83, 83, 86, 86, 114, 114, 114, 114, 119, 119, 126, 126, 126, 126, 133, 133, 154, 154, 154, 154, 171, 171, 183, 183, 183, 183, 196, 196, 202, 202, 202, 202, 222, 222, 231, 231, 231, 231, 249, 249, 261, 261, 261, 261, 298, 298, 305, 305, 305, 305, 372, 372]}, "dispersion_cm-1": {"(ζ, 0, 0)": {"ζ = 0": [0, 0, 0, 62, 63, 66, 66, 68, 68, 72, 73, 74, 76, 87, 87, 96, 96, 103, 105, 106, 112, 114, 115, 120, 129, 129, 130, 134, 144, 147, 150, 150, 150, 167, 167, 171, 171, 172, 179, 179, 185, 186, 191, 201, 203, 203, 217, 229, 229, 236, 236, 241, 249, 249, 258, 262, 271, 280, 280, 283, 290, 295, 295, 330, 371, 374], "ζ = 3/4*": [43, 46, 52, 53, 62, 65, 66, 67, 69, 71, 74, 76, 77, 82, 86, 87, 94, 94, 100, 112, 116, 116, 119, 121, 124, 127, 129, 130, 134, 138, 146, 147, 162, 166, 170, 172, 174, 175, 177, 185, 188, 190, 191, 192, 199, 203, 219, 226, 227, 235, 237, 238, 250, 253, 255, 258, 267, 270, 287, 291, 296, 301, 308, 319, 372, 372], "ζ = 3/2": [40, 50, 51, 53, 54, 64, 67, 69, 70, 70, 75, 77, 81, 83, 90, 92, 94, 98, 101, 107, 109, 118, 122, 123, 123, 127, 128, 128, 133, 140, 146, 147, 160, 167, 167, 168, 173, 173, 175, 183, 186, 190, 191, 195, 196, 203, 225, 229, 231, 231, 239, 240, 250, 251, 257, 260, 267, 272, 282, 292, 295, 297, 308, 322, 372, 372]}, "(ζ, ζ, 0)": {"ζ = 0": [0, 0, 0, 62, 63, 66, 66, 68, 68, 72, 73, 74, 76, 87, 87, 96, 96, 103, 105, 106, 112, 114, 115, 120, 129, 129, 130, 134, 144, 147, 150, 150, 150, 167, 167, 171, 171, 172, 179, 179, 185, 186, 191, 201, 203, 203, 217, 229, 229, 236, 236, 241, 249, 249, 258, 262, 271, 280, 280, 283, 290, 295, 295, 330, 371, 374], "ζ = 1/3*": [39, 42, 48, 52, 60, 65, 67, 69, 73, 75, 76, 76, 79, 80, 83, 85, 94, 100, 101, 103, 112, 116, 120, 123, 127, 128, 129, 132, 138, 139, 146, 148, 162, 162, 168, 172, 173, 175, 179, 184, 185, 188, 191, 193, 196, 202, 226, 226, 230, 231, 237, 241, 250, 250, 259, 262, 265, 275, 280, 289, 294, 297, 304, 324, 371, 373], "ζ = 1/2": [40, 50, 51, 53, 54, 64, 67, 69, 70, 70, 75, 77, 81, 83, 90, 92, 94, 98, 101, 107, 109, 118, 122, 123, 123, 127, 128, 128, 133, 140, 146, 147, 160, 167, 167, 168, 173, 173, 175, 183, 186, 190, 191, 195, 196, 203, 225, 229, 231, 231, 239, 240, 250, 251, 257, 260, 267, 272, 282, 292, 295, 297, 308, 322, 372, 372]}, "(0, 0, ζ)": {"ζ = 0": [0, 0, 0, 63, 65, 66, 66, 68, 68, 72, 73, 73, 76, 87, 87, 96, 96, 103, 103, 106, 112, 114, 115, 115, 129, 129, 130, 130, 134, 147, 150, 150, 151, 167, 167, 171, 171, 171, 179, 179, 186, 186, 191, 193, 203, 203, 217, 229, 229, 236, 236, 249, 249, 255, 258, 258, 280, 280, 283, 283, 290, 295, 295, 325, 371, 374], "ζ = 3/4*": [39, 39, 51, 60, 61, 61, 62, 62, 66, 72, 72, 73, 82, 82, 87, 93, 96, 96, 108, 108, 113, 118, 118, 122, 124, 124, 130, 131, 131, 139, 150, 150, 162, 165, 165, 173, 173, 173, 178, 178, 187, 187, 189, 191, 205, 207, 207, 228, 228, 238, 238, 240, 250, 254, 254, 258, 271, 271, 287, 287, 291, 308, 308, 316, 371, 372], "ζ = 3/2": [58, 58, 58, 58, 59, 59, 68, 68, 68, 68, 77, 77, 83, 83, 83, 83, 86, 86, 114, 114, 114, 114, 119, 119, 126, 126, 126, 126, 133, 133, 154, 154, 154, 154, 171, 171, 183, 183, 183, 183, 196, 196, 202, 202, 202, 202, 222, 222, 231, 231, 231, 231, 249, 249, 261, 261, 261, 261, 298, 298, 305, 305, 305, 305, 372, 372]}}, "density_of_states": {"bin_width_cm-1": 20, "percent_of_modes": [0, 1, 5, 13, 8, 7, 10, 5, 8, 10, 3, 8, 6, 5, 6, 2, 1, 0, 3]}, "mean_frequency_cm-1": 167, "mean_frequency_by_element_cm-1": {"Na": 159, "Ba": 89, "Ta": 111, "S": 217}, "debye_temperature_of_the_mean_frequency_K": 321, "widest_gap_cm-1": 40, "branch_groups": [{"branches": 64, "range_cm-1": [0, 330], "kinetic_energy_percent": {"S": 53, "Ba": 28}}, {"branches": 2, "range_cm-1": [370, 374], "kinetic_energy_percent": {"S": 100}}], "zero_point_energy_meV_per_atom": 31.1, "vibrational_free_energy_meV_per_atom": {"50 K": 30, "100 K": 26, "200 K": 6, "298 K": -25, "600 K": -163, "1000 K": -405}, "vibrational_entropy_J_per_K_mol_atoms": {"50 K": 4.3, "100 K": 12.5, "200 K": 25.7, "298 K": 34.7, "600 K": 51.6, "1000 K": 64.2}, "isochoric_heat_capacity_J_per_K_mol_atoms": {"50 K": 7.9, "100 K": 15.8, "200 K": 21.7, "298 K": 23.4, "600 K": 24.5, "1000 K": 24.8}, "isochoric_specific_heat_at_298_K_J_per_g_K": 0.318, "mean_on_site_force_constant_N_per_m": {"Na": 37, "Ba": 75, "Ta": 178, "S": 99}, "rms_displacement_along_one_axis_at_298_K_Å": {"Na": 0.134, "Ba": 0.101, "Ta": 0.089, "S": 0.099}, "rms_displacement_along_one_axis_at_0_K_Å": {"Na": 0.071, "Ba": 0.04, "Ta": 0.034, "S": 0.054}, "rms_displacement_by_axis_at_298_K_Å": {"Na": {"c": 0.108, "perpendicular to c": 0.146}, "Ba": {"c": 0.105, "perpendicular to c": 0.099}, "Ta": {"c": 0.092, "perpendicular to c": 0.088}, "S": {"c": 0.097, "perpendicular to c": 0.099}}}, "ground_state": {"method": "r²SCAN+rVV10", "program": "dft", "energy_above_hull_meV_per_atom": 0, "magnetic_order": "none"}, "notes_on_the_results": {"notes": ["The optical frequencies at Γ are without the shift of the longitudinal modes, which takes none above the highest.", "The zone's boundary is listed only where a wave doubles the cell. The softest mode there has 55% of its kinetic energy on Ba, 31% on Ta and 14% on S, and moves the atoms mostly perpendicular to c."]}, "run_times": {"this_property": ["r²SCAN+rVV10 single point, 57 runs: from 13 s (22 atoms, 4×4×4 k-mesh) to 1.8 min (44 atoms, 32 k-points) on 16 vCPUs, summing to 34 min.", "r²SCAN DFPT permittivity and Born charges with their ground state (22 atoms, 32 k-points, further k-points of its own for the field's response): 21 s on 16 vCPUs (AMD EPYC).", "phonopy, phonon spectrum and thermal properties from given force constants (22 atoms): 3 s on 4 vCPUs (AMD EPYC).", "phonopy, phonon density of states from given force constants (22 atoms): 2 s on 4 vCPUs (AMD EPYC).", "phonopy, phonon dispersion from given force constants (22 atoms): 2 s on 4 vCPUs (AMD EPYC).", "Together these used 9.3 vCPU-hours."]}}